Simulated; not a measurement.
{"series": "The size of Rh on a site of Ga in crystals with a gap, at the charge 0", "what_changes": "the host", "about": "These values are gathered from the members' own records, and the series may have further members that aren't given here. A pair of members is compared in the methods that have both. The methods disagree on it if two put it in opposite orders, each by more than any stated margin, and it's otherwise too close to tell if one is within that margin. Signs are counted likewise. A percentage is null where the mean size is within the margin. Agreement between methods doesn't show that they're right.", "quantities": [{"quantity": "the relaxation volume, in Å³", "methods_and_checks": ["Plane-wave PAW DFT, from supercells' stresses, with each method on its own lattice. Against measurements, and as a share of their mean size, HSE06 missed the volumes of 12 dopants in Si, Ge, GaAs and diamond by 20% on average, the pressure shifts of 16 levels in Si, Ge, GaAs and InP by 19%, and the traceless dipoles of 6 defects in Si and diamond by 26%, with every clear sign right. Most of those levels' shifts are largely the band's own. No other host was checked, and so no oxide or nitride."], "members": [{"member": "In0.5Ga0.5As ordered in (001) planes", "HSE06": -4.1, "DD-r²SCAN": -3.3, "r²SCAN": -3.3}, {"member": "crystalline InGaZnO4 with Ga and Zn ordered", "HSE06": 4.5, "DD-r²SCAN": 4.8, "r²SCAN": 4.9}, {"member": "wurtzite GaN", "HSE06": 4.0, "DD-r²SCAN": 4.2, "r²SCAN": 4.3}, {"member": "zinc-blende GaAs", "HSE06": -3.0, "DD-r²SCAN": -2.3, "r²SCAN": -2.3}, {"member": "zinc-blende GaP", "HSE06": -6.2, "DD-r²SCAN": -5.6, "r²SCAN": -5.4}, {"member": "β-Ga2O3", "HSE06": 2.1, "DD-r²SCAN": 2.4, "r²SCAN": 2.5}], "agreement": {"margin": 0.7, "all methods": {"on_each_member's_sign": {"agree": 6, "disagree": 0}, "on_each_pair's_order": {"agree": 14, "disagree": 0, "too_close_to_tell": 1}}, "DD-r²SCAN against HSE06": {"on_each_member's_sign": {"agree": 6, "disagree": 0}, "on_each_pair's_order": {"agree": 14, "disagree": 0, "too_close_to_tell": 1}, "mean_difference": 0.483, "mean_absolute_difference_as_percent_of_the_mean_size": 12.1, "mean_absolute_difference_in_changes_between_members_as_percent_of_their_mean_size": 5.4}, "r²SCAN against HSE06": {"on_each_member's_sign": {"agree": 6, "disagree": 0}, "on_each_pair's_order": {"agree": 14, "disagree": 0, "too_close_to_tell": 1}, "mean_difference": 0.567, "mean_absolute_difference_as_percent_of_the_mean_size": 14.2, "mean_absolute_difference_in_changes_between_members_as_percent_of_their_mean_size": 4.8}}}]}